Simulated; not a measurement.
{"series": "Adsorption of water and the alcohols, ROH, on GaN(10-10), with one F on each top Ga and one H on each top N", "what_changes": "the group R", "about": "These values are gathered from the members' own records, and the series may have further members that aren't given here. A pair of members is compared in the methods that have both. The methods disagree on it if two put it in opposite orders, each by more than any stated margin, and it's otherwise too close to tell if one is within that margin. Signs are counted likewise. A percentage is null where the mean size is within the margin. Agreement between methods doesn't show that they're right.", "quantities": [{"quantity": "adsorption energy, in eV", "methods_and_checks": ["Plane-wave PAW DFT, with one adsorbate in a periodic slab's cell. A learned potential proposed the poses, r²SCAN+rVV10 relaxed the best, and the other functionals took its lowest structure, which they relaxed again on metals and left as it was elsewhere, so another form may be lower in them. Each value is for the lowest structure found in which the adsorbate stays whole, counted from the clean slab and the free adsorbate, and is negative for binding. A member that reacted in every start, or in effect in its lowest structure, is missing. Reactions weren't searched for and no barrier was calculated, so a member with no remark on a lower product may be only metastable too. Members can also differ in their cell, as each one's coverage shows, and unlike surfaces in their slab's thickness and in how fully they're ended."], "members": [{"member": "H2O", "note": "1.0 per nm²; hydrogen-bonded; its class is unchecked against measurements", "r²SCAN+rVV10": -0.73, "rev-vdW-DF2": -0.64, "RPBE-D3": -0.61, "HSE06-D3": -0.68, "ωB97M-V": -0.71}, {"member": "MeOH", "note": "1.0 per nm²; hydrogen-bonded; its class is unchecked against measurements", "r²SCAN+rVV10": -0.84, "rev-vdW-DF2": -0.74, "RPBE-D3": -0.72, "HSE06-D3": -0.8, "ωB97M-V": -0.83}, {"member": "EtOH", "note": "1.0 per nm²; hydrogen-bonded; its class is unchecked against measurements", "r²SCAN+rVV10": -0.92, "rev-vdW-DF2": -0.8, "RPBE-D3": -0.79, "HSE06-D3": -0.87, "ωB97M-V": -0.91}], "agreement": {"margin": 0.05, "all methods": {"on_each_member's_sign": {"agree": 3, "disagree": 0}, "on_each_pair's_order": {"agree": 3, "disagree": 0}}, "rev-vdW-DF2 against r²SCAN+rVV10": {"on_each_member's_sign": {"agree": 3, "disagree": 0}, "on_each_pair's_order": {"agree": 3, "disagree": 0}, "mean_difference": 0.103, "mean_absolute_difference_as_percent_of_the_mean_size": 12.4, "mean_absolute_difference_in_changes_between_members_as_percent_of_their_mean_size": 15.8}, "RPBE-D3 against r²SCAN+rVV10": {"on_each_member's_sign": {"agree": 3, "disagree": 0}, "on_each_pair's_order": {"agree": 3, "disagree": 0}, "mean_difference": 0.123, "mean_absolute_difference_as_percent_of_the_mean_size": 14.9, "mean_absolute_difference_in_changes_between_members_as_percent_of_their_mean_size": 5.3}, "HSE06-D3 against r²SCAN+rVV10": {"on_each_member's_sign": {"agree": 3, "disagree": 0}, "on_each_pair's_order": {"agree": 3, "disagree": 0}, "mean_difference": 0.0467, "mean_absolute_difference_as_percent_of_the_mean_size": 5.6, "mean_absolute_difference_in_changes_between_members_as_percent_of_their_mean_size": 5.3}, "ωB97M-V against r²SCAN+rVV10": {"on_each_member's_sign": {"agree": 3, "disagree": 0}, "on_each_pair's_order": {"agree": 3, "disagree": 0}, "mean_difference": 0.0133, "mean_absolute_difference_as_percent_of_the_mean_size": 1.6, "mean_absolute_difference_in_changes_between_members_as_percent_of_their_mean_size": 5.3}}}]}